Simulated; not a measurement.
{"material": "F-43m InAs(110) on P2₁/m HfS₃(001)", "family": "junctions of semiconductors and insulators", "design": {"substrate": "HfS3", "film": "InAs", "fit": 1}, "method": "One abrupt interface between two stoichiometric slabs in vacuum, at 0 K, with the film strained to the substrate. Indices are on the axes of each space group's standard setting. Each crystal was relaxed beforehand in r²SCAN+rVV10 in VASP. The learned potential PET-MAD ranked its faces and endings, and with D3 chose the arrangement, and but for magnetic metals and some other magnets set the film's thinning and inner displacements and each slab's far face, which DFT holds as they are. r²SCAN+rVV10 in our DFT code (PAW, 480 eV, dipole correction) relaxed up to 6 Å on each side of the interface, and the same atoms of each slab alone, for up to three pairs of endings. The values are those of the pair with the highest work of separation less the cost of its two cuts, which is the potential's less what the bare slabs gain in DFT. Band edges are those of the unstrained bulk crystals in HSE06, plus any spin–orbit shift from r²SCAN in VASP, lined up by the atoms' potentials in each slab's middle, and followed to the interface along any field there.", "check_against_measurements": {"summary": "The valence offsets were compared with published measurements on 103 pairs, whatever face was measured, and the conduction offsets on 40, many of them derived from measured gaps. They were 0.91 and 0.93 eV off (root mean square). Half of the valence offsets were within 0.38 eV, but 19 missed by over 1 eV, and the worst by 3.9 eV. Sorted afterwards, those with a face that is said to be made neutral by a partly filled plane, or with a warning of a field, did no better than predicting no change, and those with a gap of over 6 eV were about 1.2 eV off. The work and the dipole are unchecked. About a fifth of the library was added after this comparison: most of its magnets, ordered alloys and semimetals, every crystal of over 24 atoms, and those with Pr, Nd or a noble gas.", "properties": {"valence offset": {"bar": "missed, with a mean error in a change of 0.92 eV, against a bar of 0.35 and 1.76 for predicting no change", "least_change_taken_as_resolved": "0.95 eV"}, "conduction offset": {"bar": "missed, with a mean error in a change of 0.70 eV, against a bar of 0.35 and 1.42 for predicting no change", "least_change_taken_as_resolved": "0.95 eV"}}}, "known_limit": "Our DFT code often warns that a k-mesh, which is shifted off Γ, lacks the crystal's symmetry. For 107 bulk crystals with that warning, the HSE06 gaps were within 0.1 eV of VASP's. Its effect on the slabs is untested.", "warnings": ["Nothing tests how far the two crystals would react in time, or whether this interface could be grown. Other faces, endings or oxygen contents can give very different values."], "caution": "Some of these results are doubtful; see the notes after them.", "substrate": {"formula": "HfS3", "space_group": "P2_1/m", "lattice_lengths_A": [5.096, 3.591, 8.996], "face": "(001)", "cells_in_the_ending": 1, "outer_planes_before_relaxing": "S₂, Hf at 1.6 Å, S at 2.5 Å", "on_the_relaxed_bare_face": "each element's outermost atom lies at a depth of 0.0 Å for S and 1.6 Å for Hf", "hse06_gap_eV": 1.94, "r2scan_rvv10_gap_without_spin_orbit_coupling_eV": 1.41, "spin_orbit_coupling_included": true, "bare_ionisation_energy_eV": 6.54, "bare_electron_affinity_eV": 4.6}, "film": {"formula": "InAs", "space_group": "F-43m", "lattice_lengths_A": [6.088, 6.088, 6.088], "face": "(110)", "cells_in_the_ending": 1, "outer_planes_before_relaxing": "InAs, InAs at 2.2 Å", "on_the_relaxed_bare_face": "each element's outermost atom lies at a depth of 0.0 Å for As and 0.7 Å for In", "note": "The lattice lengths are the unstrained crystal's, and the bare levels the strained film's.", "hse06_gap_eV": 0.29, "r2scan_rvv10_gap_without_spin_orbit_coupling_eV": 0.12, "spin_orbit_coupling_included": true, "bare_ionisation_energy_eV": 5.18, "bare_electron_affinity_eV": 4.89}, "fit": "2 cells of InAs(110) on 3 of HfS₃(001), with [001] along [1-10], in 54.9 Å² and 116 atoms; the film is strained by +2.5% and +2.2% in the plane and −1.6% along its normal", "values": {"valence_offset_eV": 0.64, "conduction_offset_eV": -1.01, "work_of_separation_J_per_m2": 0.2, "shortest_distance_across_A": 2.31, "interface_dipole_eV": -0.72, "alignment": "straddling (type I), with the lower conduction edge in InAs and the higher valence edge in InAs"}, "standard_errors": {}, "definitions": {"valence_offset_eV": "The film's valence edge less the substrate's.", "conduction_offset_eV": "The film's conduction edge less the substrate's.", "work_of_separation_J_per_m2": "The energy to part the interface into two relaxed slabs, with the film still strained.", "shortest_distance_across_A": "The shortest distance between an atom of the substrate and one of the film.", "interface_dipole_eV": "How far joining raises the film's levels against the substrate's, from where a common vacuum level puts them."}, "search": ["the learned potential PET-MAD, with D3's dispersion, relaxed 32 placings, and has a work of separation of 0.31 J/m² for this one", "HfS₃ ends, before relaxing and in one cell of its face, in S₂, Hf at 1.6 Å, S at 2.5 Å", "InAs ends, before relaxing and in one cell of its face, in InAs, InAs at 2.2 Å"], "other_endings": [], "bonding": "shortest distance across 2.31 Å (As–S, the film's atom first); contacts within 1.17 times their covalent radii and 0.7 Å of both atoms' shortest: As–S 1.8 per nm² at 2.31 Å, In–S 3.6 per nm² at 2.58–2.65 Å", "structure": {"cell_A": [[3.591, 5.096, 0.0], [-7.182, 5.096, 0.0], [0.0, 0.0, 60.48]], "symbols": "S S Hf S S Hf S S S S Hf S S Hf S S S S Hf S S Hf S S S S Hf S S Hf S S S S Hf S S Hf S S S S Hf S S Hf S S S S Hf S S Hf S S S S Hf S S Hf S S S S Hf S S Hf S S In As In As In As In As In As In As In As In As In As In As In As In As In As In As In As In As In As In As In As In As In As In As", "substrate_atoms": 72, "positions_from_the_learned_potential_A": [[-6.28, 4.94, 6.65], [-2.7, 7.01, 6.66], [-0.9, 5.97, 8.2], [-4.49, 3.43, 9.11], [-2.69, 5.97, 10.05], [-2.69, 8.52, 10.95], [-0.9, 7.48, 12.5], [-4.49, 4.45, 12.51], [-2.69, 6.12, 15.55], [-2.69, 8.19, 15.57], [-0.9, 7.15, 17.11], [-4.49, 4.6, 18.02], [-2.69, 7.15, 18.97], [-6.28, 4.6, 19.87], [-4.49, 3.56, 21.41], [-0.9, 5.63, 21.43], [-2.69, 7.3, 24.47], [-2.69, 9.37, 24.49], [-4.49, 3.23, 26.03], [-0.92, 5.79, 26.98], [-2.72, 8.32, 27.87], [-2.68, 5.79, 28.85], [-4.47, 4.22, 30.2], [-0.88, 7.17, 30.26], [0.9, 4.94, 6.65], [0.89, 1.92, 6.66], [-4.49, 5.97, 8.2], [-4.49, 8.52, 9.11], [-6.29, 5.97, 10.05], [0.9, 3.42, 10.95], [-4.49, 7.48, 12.5], [2.69, 4.45, 12.51], [-6.28, 6.12, 15.55], [0.9, 3.1, 15.57], [-4.49, 7.15, 17.11], [2.69, 4.6, 18.02], [0.9, 2.05, 18.97], [0.9, 4.6, 19.87], [-4.49, 8.65, 21.41], [-4.49, 5.63, 21.43], [0.9, 2.2, 24.47], [0.9, 4.28, 24.49], [-4.49, 8.33, 26.03], [-4.46, 5.77, 26.99], [0.89, 3.23, 27.89], [-6.27, 5.73, 28.8], [2.68, 4.72, 30.35], [-4.52, 7.1, 30.25], [-2.69, 4.94, 6.65], [-2.7, 1.92, 6.66], [-0.9, 0.88, 8.2], [-0.9, 3.43, 9.11], [0.9, 5.97, 10.05], [-2.69, 3.42, 10.95], [-0.9, 2.38, 12.5], [-0.9, 4.45, 12.51], [0.9, 6.12, 15.55], [-2.69, 3.1, 15.57], [-0.9, 2.05, 17.11], [-0.9, 4.6, 18.02], [-2.69, 2.05, 18.97], [-2.69, 4.6, 19.87], [-0.9, 3.56, 21.41], [2.69, 5.63, 21.43], [-2.69, 2.2, 24.47], [-2.69, 4.28, 24.49], [-0.9, 3.23, 26.03], [-0.89, 0.69, 26.98], [-2.66, 3.24, 27.86], [0.88, 5.82, 28.8], [-0.9, 4.55, 30.28], [-0.87, 1.76, 30.31], [-0.09, 2.31, 53.11], [-1.15, 4.62, 53.83], [-0.33, 5.77, 51.58], [2.34, 5.73, 51.48], [-0.32, 1.97, 49.35], [-1.23, 4.5, 49.41], [-0.33, 5.78, 47.27], [2.34, 5.75, 47.27], [-3.92, 4.5, 45.15], [-1.25, 4.47, 45.15], [-0.33, 5.78, 43.03], [-1.25, 8.29, 43.03], [-0.33, 1.95, 40.91], [-1.25, 4.47, 40.91], [-0.33, 5.78, 38.79], [2.34, 5.75, 38.79], [-0.31, 1.96, 36.75], [-1.26, 4.45, 36.65], [-0.27, 5.86, 34.67], [2.34, 5.72, 34.63], [-0.27, 2.1, 32.79], [-1.24, 4.53, 32.57], [-3.68, 4.86, 53.11], [-4.74, 7.17, 53.83], [-3.92, 8.32, 51.58], [-1.25, 8.28, 51.48], [-3.91, 4.52, 49.35], [-4.82, 7.04, 49.41], [-3.92, 8.32, 47.27], [-1.25, 8.29, 47.27], [-0.33, 1.95, 45.15], [-4.84, 7.02, 45.15], [-3.92, 8.32, 43.03], [2.34, 5.75, 43.03], [-3.92, 4.5, 40.91], [-4.84, 7.02, 40.91], [-3.92, 8.32, 38.79], [-1.25, 8.29, 38.79], [-3.91, 4.54, 36.75], [-4.83, 7.04, 36.62], [-3.87, 8.37, 34.55], [-1.25, 8.28, 34.64], [-3.88, 4.49, 32.66], [-4.83, 6.92, 32.52]], "relaxed_positions_A": [[-6.28, 4.94, 6.65], [-2.7, 7.01, 6.66], [-0.9, 5.97, 8.2], [-4.49, 3.43, 9.11], [-2.69, 5.97, 10.05], [-2.69, 8.52, 10.95], [-0.9, 7.48, 12.5], [-4.49, 4.45, 12.51], [-2.69, 6.12, 15.55], [-2.69, 8.19, 15.57], [-0.9, 7.15, 17.11], [-4.49, 4.6, 18.02], [-2.69, 7.15, 18.97], [-6.28, 4.6, 19.87], [-4.49, 3.56, 21.41], [-0.9, 5.63, 21.43], [-2.69, 7.3, 24.47], [-2.69, 9.37, 24.49], [-4.49, 3.23, 26.03], [-0.93, 5.8, 26.91], [-2.71, 8.33, 27.9], [-2.69, 5.79, 28.83], [-4.44, 4.33, 30.24], [-0.88, 6.85, 30.32], [0.9, 4.94, 6.65], [0.89, 1.92, 6.66], [-4.49, 5.97, 8.2], [-4.49, 8.52, 9.11], [-6.29, 5.97, 10.05], [0.9, 3.42, 10.95], [-4.49, 7.48, 12.5], [2.69, 4.45, 12.51], [-6.28, 6.12, 15.55], [0.9, 3.1, 15.57], [-4.49, 7.15, 17.11], [2.69, 4.6, 18.02], [0.9, 2.05, 18.97], [0.9, 4.6, 19.87], [-4.49, 8.65, 21.41], [-4.49, 5.63, 21.43], [0.9, 2.2, 24.47], [0.9, 4.28, 24.49], [-4.49, 8.33, 26.03], [-4.52, 5.78, 27.0], [0.91, 3.24, 27.88], [-6.25, 5.76, 28.92], [2.65, 4.74, 30.41], [-4.53, 7.29, 30.38], [-2.69, 4.94, 6.65], [-2.7, 1.92, 6.66], [-0.9, 0.88, 8.2], [-0.9, 3.43, 9.11], [0.9, 5.97, 10.05], [-2.69, 3.42, 10.95], [-0.9, 2.38, 12.5], [-0.9, 4.45, 12.51], [0.9, 6.12, 15.55], [-2.69, 3.1, 15.57], [-0.9, 2.05, 17.11], [-0.9, 4.6, 18.02], [-2.69, 2.05, 18.97], [-2.69, 4.6, 19.87], [-0.9, 3.56, 21.41], [2.69, 5.63, 21.43], [-2.69, 2.2, 24.47], [-2.69, 4.28, 24.49], [-0.9, 3.23, 26.03], [-0.84, 0.68, 26.99], [-2.69, 3.23, 27.85], [0.87, 5.8, 28.75], [-0.89, 4.65, 30.08], [-0.91, 1.85, 30.34], [-0.12, 2.35, 53.35], [-1.18, 4.66, 54.07], [-0.36, 5.81, 51.81], [2.31, 5.78, 51.71], [-0.35, 2.01, 49.58], [-1.26, 4.54, 49.64], [-0.36, 5.82, 47.5], [2.31, 5.79, 47.5], [-3.96, 4.54, 45.38], [-1.28, 4.51, 45.38], [-0.36, 5.82, 43.26], [-1.28, 8.34, 43.26], [-0.36, 2.0, 41.14], [-1.28, 4.51, 41.14], [-0.36, 5.82, 39.02], [2.31, 5.79, 39.02], [-0.33, 1.96, 36.9], [-1.34, 4.45, 37.03], [-0.42, 5.82, 35.02], [2.26, 5.77, 34.8], [-0.42, 2.25, 32.91], [-1.17, 4.71, 32.84], [-3.71, 4.9, 53.35], [-4.77, 7.21, 54.07], [-3.95, 8.36, 51.81], [-1.28, 8.32, 51.71], [-3.94, 4.56, 49.58], [-4.85, 7.09, 49.64], [-3.96, 8.36, 47.5], [-1.28, 8.34, 47.5], [-0.36, 2.0, 45.38], [-4.87, 7.06, 45.38], [-3.96, 8.36, 43.26], [2.31, 5.79, 43.26], [-3.96, 4.54, 41.14], [-4.87, 7.06, 41.14], [-3.96, 8.36, 39.02], [-1.28, 8.34, 39.02], [-4.01, 4.57, 36.89], [-4.84, 7.11, 36.81], [-3.91, 8.42, 34.62], [-1.27, 8.33, 34.75], [-3.76, 4.52, 32.72], [-4.95, 6.91, 32.61]], "largest_force_eV_per_A": 0.052}, "notes_on_the_results": {"warnings": ["r²SCAN all but closes InAs's gap, so its edges are less sure."]}, "run_times": ["structure search with the learned potential PET-MAD and D3 (116 atoms): 105 s on 16 vCPUs (Intel Xeon).", "r²SCAN+rVV10 potentials and edges of a bulk crystal in our DFT code, 2 runs (2 to 8 atoms): 4 to 7 s each on 16 vCPUs (AMD EPYC, Intel Xeon).", "HSE06 band edges of a bulk crystal in our DFT code, 2 runs (2 to 8 atoms): 6 to 13 s each on 16 vCPUs (AMD EPYC, Intel Xeon).", "r²SCAN+rVV10 relaxation of a slab in our DFT code, 3 runs (44 to 116 atoms): 79 to 1,026 s each on 16 vCPUs (Intel Xeon).", "r²SCAN+rVV10 single point of a slab in our DFT code, 3 runs (44 to 116 atoms): 78 to 269 s each on 16 vCPUs (AMD EPYC, Intel Xeon)."]}